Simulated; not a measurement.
{"material": "I4/mmm Mn₃Ga(001) on R-3 MnTiO₃(01-12)", "family": "metals on semiconductors and insulators", "design": {"substrate": "MnTiO3", "film": "Mn3Ga", "fit": 1}, "method": "One abrupt interface between two stoichiometric slabs in vacuum, at 0 K, with the film strained to the substrate. Indices are on the axes of each space group's standard setting. Each crystal was relaxed beforehand in r²SCAN+rVV10 in VASP. The learned potential PET-MAD ranked its faces and endings, and with D3 chose the arrangement, and but for magnetic metals and some other magnets set the film's thinning and inner displacements and each slab's far face, which DFT holds as they are. r²SCAN+rVV10 in our DFT code (PAW, 480 eV, dipole correction) relaxed up to 6 Å on each side of the interface, and the same atoms of each slab alone, for up to three pairs of endings. The values are those of the pair with the highest work of separation less the cost of its two cuts, which is the potential's less what the bare slabs gain in DFT. Band edges are those of the unstrained bulk crystals in HSE06, plus any spin–orbit shift from r²SCAN in VASP, lined up by the atoms' potentials in each slab's middle, and followed to the interface along any field there.", "check_against_measurements": {"summary": "The barriers were compared with published measurements on 249 pairs, whatever face was measured and with a pair's two barriers related by its measured gap, and were 0.45 eV off for electrons and 0.53 for holes (root mean square), with the largest misses on wide gaps. Their differences between two substrates under one metal beat predicting none, though for electrons only narrowly without the gaps of over 5 eV, but those between two metals on one substrate didn't: they were 0.44 eV off against 0.38, though 70% of those measured at 0.2 eV or more had the right sign. The works were compared with those of 62 pairs, mostly from liquid drops on ceramics or glass and then raised by 28% (the median by which the solid metals' calculated surface energies exceed their liquids' measured surface tensions), and were 0.76 J/m² too high on average, most of all on nitrides, SiC and diamond, and their differences were worse than predicting none (1.04 against 0.54 J/m²). The dipole is unchecked. Where two metals' barriers were calculated to differ by 0.65 eV or more, the measured difference was typically a third of that, so a ranking of metals is the calculation's, and may not hold in real contacts. The 25 electron barriers that were calculated at 0.6 eV or less, with 1.5 eV or more for holes, were 0.5 eV too low on average. About a fifth of the library was added after this comparison: most of its magnets, ordered alloys and semimetals, every crystal of over 24 atoms, and those with Pr, Nd or a noble gas. Eleven electron barriers with those metals, seven of them Cr's, were then 0.77 eV off, or 0.43 without Cr on BN, which was 2.2 eV too low. Three more were stopped unfinished.", "properties": {"electron barrier": {"bar": "missed, with an error in a change of substrate of 0.63 eV, against a bar of 0.40 and 1.31 for predicting no change", "least_change_taken_as_resolved": "0.65 eV"}, "hole barrier": {"bar": "missed, with an error in a change of substrate of 0.80 eV, against a bar of 0.40 and 1.71 for predicting no change", "least_change_taken_as_resolved": "0.8 eV"}}, "failed": {"a barrier's change between two metals on one substrate": "an error of 0.44 eV, against a bar of 0.40 and 0.38 for predicting no change", "work of separation": "an error in a change of 1.04 J/m², against a bar of 0.45 and 0.54 for predicting no change"}}, "known_limit": "Against measurements of liquid metals on crystals with a gap, this method's works of separation did worse than predicting no change. They are those of ideal, clean faces, and can be many times the measured ones, above all on diamond, SiC and nitrides. Our DFT code often warns that a k-mesh, which is shifted off Γ, lacks the crystal's symmetry. For 107 bulk crystals with that warning, the HSE06 gaps were within 0.1 eV of VASP's. Its effect on the slabs is untested.", "warnings": ["r²SCAN often makes a magnetic metal's moments too large, as it may Mn₃Ga's.", "HSE06 can miss a magnet's gap by over 1 eV. It makes those of iron(III)'s and chromium(III)'s oxides too wide, and those of manganese(II)'s compounds too narrow.", "Only one relative direction of the two magnets' spins was tried.", "Nothing tests how far the two crystals would react in time, or whether this interface could be grown. Other faces, endings or oxygen contents can give very different values."], "substrate": {"formula": "MnTiO3", "space_group": "R-3", "lattice_lengths_A": [5.113, 5.113, 14.144], "face": "(01-12)", "cells_in_the_ending": 1, "outer_planes_before_relaxing": "O₂, MnTi at 0.4 Å, O₂ at 1.2 Å, MnTiO at 2.1 Å", "on_the_relaxed_bare_face": "each element's outermost atom lies at a depth of 0.0 Å for O, 0.4 Å for Mn and 0.6 Å for Ti", "space_group_note": "The group is that without the spins. The cell was relaxed in a magnetic order of lower symmetry.", "hse06_gap_eV": 3.36, "r2scan_rvv10_gap_without_spin_orbit_coupling_eV": 1.86, "spin_orbit_coupling_included": false, "bare_ionisation_energy_eV": 6.0, "bare_electron_affinity_eV": 2.64}, "film": {"formula": "Mn3Ga", "space_group": "I4/mmm", "lattice_lengths_A": [3.802, 3.802, 7.279], "face": "(001)", "cells_in_the_ending": 1, "outer_planes_before_relaxing": "MnGa, Mn₂ at 1.8 Å", "on_the_relaxed_bare_face": "each element's outermost atom lies at a depth of 0.0 Å for Mn and 0.1 Å for Ga", "note": "The lattice lengths are the unstrained crystal's, and the bare levels the strained film's.", "bare_work_function_eV": 4.39}, "fit": "2 cells of Mn₃Ga(001) on 1 of MnTiO₃(01-12), with [1-10] along [2-1-10], in 28.4 Å² and 82 atoms; the film is strained by +3.4% and −4.9% in the plane and +0.8% along its normal", "values": {"electron_barrier_eV": 1.15, "hole_barrier_eV": 2.21, "work_of_separation_J_per_m2": 1.61, "shortest_distance_across_A": 1.99, "interface_dipole_eV": 0.6}, "standard_errors": {}, "definitions": {"electron_barrier_eV": "The substrate's conduction edge less the Fermi level.", "hole_barrier_eV": "The Fermi level less the substrate's valence edge.", "work_of_separation_J_per_m2": "The energy to part the interface into two relaxed slabs, with the film still strained.", "shortest_distance_across_A": "The shortest distance between an atom of the substrate and one of the film.", "interface_dipole_eV": "How far joining raises the film's levels against the substrate's, from where a common vacuum level puts them."}, "search": ["the learned potential PET-MAD, with D3's dispersion, relaxed 32 placings of 2 pairs of endings, and has a work of separation of 1.80 J/m² for this one", "MnTiO₃ ends, before relaxing and in one cell of its face, in O₂, MnTi at 0.4 Å, O₂ at 1.2 Å, MnTiO at 2.1 Å", "Mn₃Ga ends, before relaxing and in one cell of its face, in MnGa, Mn₂ at 1.8 Å", "the potential has no spin, and was given Mg in place of Mn and V in place of Mn", "in the search, magnetic Mn₃Ga kept its bulk's structure throughout"], "other_endings": ["in the same DFT with Mn₃Ga ending in Mn₂, MnGa at 1.8 Å, which ranks 0.99 J/m² behind: electron barrier 0.92 eV, hole barrier 2.44 eV, dipole +0.70 eV and work of separation 0.60 J/m², with a bare work function of 4.26 eV for Mn₃Ga and Mn–O nearest across (its joined cell's furthest atom, of O, moved 0.16 Å; less sure, for an unsettled relaxation and moments that reversed or collapsed)"], "bonding": "shortest distance across 1.99 Å (Mn–O, the film's atom first); contacts within 1.17 times their covalent radii and 0.7 Å of both atoms' shortest: Mn–O 7.0 per nm² at 1.99–2.01 Å, Ga–Mn 3.5 per nm² at 2.70 Å, Ga–Ti 3.5 per nm² at 2.78 Å", "magnetism": ["bulk MnTiO₃ is antiferromagnetic, with 4.4 µB on Mn, which came lowest from 8 collinear starts in VASP's r²SCAN before it was relaxed, though another nearly ties with it; longer and non-collinear orders weren't tried, and the real crystal's may differ", "in our DFT code's spheres, which differ from VASP's, its magnetic atoms nearest the interface have 4.0 µB on Mn, against 3.9 µB on Mn at the bare face; inside the slab they have 4.0 µB on Mn", "MnTiO₃'s cells are counted as magnetic ones, and its slab's moments needn't cancel", "bulk Mn₃Ga is ferrimagnetic, with 3.7 µB on Mn (opposed) and 2.9 µB on Mn and 2.0 µB for each formula unit, which came lowest from 10 collinear starts in VASP's r²SCAN before it was relaxed, by 82 meV for each magnetic atom; longer and non-collinear orders weren't tried, and the real crystal's may differ", "in our DFT code's spheres, which differ from VASP's, its magnetic atoms nearest the interface have 3.4 µB on Mn, against 3.9 µB on Mn at the bare face; inside the slab they have 2.9 to 3.6 µB on Mn", "with spins started as in the bulk, the joined cell has 21.1 µB, and its parts 20.6"], "moments_of_the_structures_atoms_bohr_magnetons": [0.01, -0.01, -3.88, -0.08, 0.01, 0.01, -0.02, 3.96, 0.0, -0.02, -0.0, 0.0, -3.93, -0.02, 0.0, -0.0, 0.01, 4.03, -0.0, 0.0, -0.0, 0.0, -4.04, -0.02, 0.0, -0.0, 0.01, 4.04, -0.0, 0.0, -0.0, 0.0, -4.02, -0.01, 0.0, -0.0, 0.01, 4.01, -0.0, 0.0, 0.0, 0.0, -4.01, -0.01, 0.0, -0.0, 0.06, 3.98, -0.01, -0.01, 3.81, 3.8, -3.49, -0.08, 2.84, 2.85, -3.56, -0.08, 2.88, 2.88, -3.52, -0.08, 2.74, 3.16, -3.41, -0.0, 3.8, 3.8, -3.49, -0.08, 2.85, 2.84, -3.56, -0.08, 2.89, 2.89, -3.5, -0.08, 3.11, 2.76, -3.42, 0.02], "structure": {"cell_A": [[5.113, 0.0, 0.0], [0.0, 5.563, 0.0], [0.0, 0.0, 44.8]], "symbols": "O O Mn Ti O O Ti Mn O O O O Mn Ti O O Ti Mn O O O O Mn Ti O O Ti Mn O O O O Mn Ti O O Ti Mn O O O O Mn Ti O O Ti Mn O O Mn Mn Mn Ga Mn Mn Mn Ga Mn Mn Mn Ga Mn Mn Mn Ga Mn Mn Mn Ga Mn Mn Mn Ga Mn Mn Mn Ga Mn Mn Mn Ga", "substrate_atoms": 50, "positions_from_the_learned_potential_A": [[4.37, 4.11, 6.52], [3.49, 1.23, 6.61], [2.69, 3.13, 6.92], [4.89, 0.19, 7.03], [1.07, 1.78, 7.47], [1.59, 4.75, 7.61], [2.42, 0.68, 8.32], [0.05, 3.32, 8.34], [4.23, 5.51, 8.73], [3.27, 2.63, 8.82], [1.83, 0.79, 10.09], [0.87, 3.55, 10.21], [5.11, 5.55, 10.54], [2.56, 2.76, 10.51], [3.56, 4.17, 11.2], [4.11, 1.63, 11.31], [0.0, 3.06, 12.02], [2.56, 0.21, 12.07], [1.68, 2.26, 12.31], [0.68, 4.98, 12.48], [4.43, 3.17, 13.78], [3.43, 0.33, 13.95], [2.56, 2.38, 14.2], [0.0, 5.09, 14.24], [1.0, 0.96, 14.95], [1.56, 3.98, 15.06], [2.56, 5.41, 15.78], [0.0, 2.56, 15.82], [4.24, 4.61, 16.06], [3.24, 1.76, 16.24], [1.88, 5.52, 17.53], [0.88, 2.68, 17.7], [0.0, 4.72, 17.95], [2.56, 1.88, 17.99], [3.56, 3.32, 18.68], [4.12, 0.74, 18.79], [0.0, 2.17, 19.46], [2.56, 4.94, 19.46], [1.68, 1.37, 19.79], [0.72, 4.15, 19.88], [4.39, 2.33, 21.2], [3.46, 5.08, 21.32], [2.57, 1.5, 21.61], [0.05, 4.3, 21.59], [1.0, 0.15, 22.33], [1.57, 3.12, 22.36], [2.62, 4.57, 23.09], [0.04, 1.83, 23.02], [4.3, 3.72, 23.43], [3.13, 0.82, 23.71], [0.59, 2.2, 38.28], [3.14, 2.2, 38.28], [4.42, 0.81, 36.45], [4.42, 3.59, 36.45], [3.14, 2.2, 34.61], [0.59, 2.2, 34.61], [4.42, 3.59, 32.78], [4.42, 0.81, 32.78], [0.59, 2.2, 30.94], [3.14, 2.2, 30.94], [4.42, 0.81, 29.11], [4.42, 3.59, 29.11], [3.14, 2.2, 27.27], [0.59, 2.2, 27.27], [4.42, 3.59, 25.44], [4.42, 0.81, 25.44], [3.14, 4.98, 38.28], [0.59, 4.98, 38.28], [1.87, 3.59, 36.45], [1.87, 0.81, 36.45], [0.59, 4.98, 34.61], [3.14, 4.98, 34.61], [1.87, 0.81, 32.78], [1.87, 3.59, 32.78], [3.14, 4.98, 30.94], [0.59, 4.98, 30.94], [1.87, 3.59, 29.11], [1.87, 0.81, 29.11], [0.59, 4.98, 27.27], [3.14, 4.98, 27.27], [1.87, 0.81, 25.44], [1.87, 3.59, 25.44]], "relaxed_positions_A": [[4.37, 4.11, 6.52], [3.49, 1.23, 6.61], [2.69, 3.13, 6.92], [4.89, 0.19, 7.03], [1.07, 1.78, 7.47], [1.59, 4.75, 7.61], [2.42, 0.68, 8.32], [0.05, 3.32, 8.34], [4.23, 5.51, 8.73], [3.27, 2.63, 8.82], [1.83, 0.79, 10.09], [0.87, 3.55, 10.21], [5.11, 5.55, 10.54], [2.56, 2.76, 10.51], [3.56, 4.17, 11.2], [4.11, 1.63, 11.31], [0.0, 3.06, 12.02], [2.56, 0.21, 12.07], [1.68, 2.26, 12.31], [0.68, 4.98, 12.48], [4.43, 3.17, 13.78], [3.43, 0.33, 13.95], [2.56, 2.38, 14.2], [0.0, 5.09, 14.24], [1.0, 0.96, 14.95], [1.56, 3.98, 15.06], [2.56, 5.41, 15.78], [0.0, 2.56, 15.82], [4.24, 4.61, 16.06], [3.24, 1.76, 16.24], [1.88, 5.52, 17.53], [0.88, 2.68, 17.7], [0.0, 4.72, 17.95], [2.56, 1.88, 17.99], [3.55, 3.3, 18.69], [4.11, 0.76, 18.8], [-0.01, 2.17, 19.52], [2.53, 4.9, 19.54], [1.66, 1.38, 19.81], [0.67, 4.08, 19.97], [4.38, 2.26, 21.25], [3.38, 4.98, 21.42], [2.49, 1.51, 21.7], [-0.03, 4.19, 21.72], [0.9, 0.07, 22.42], [1.49, 3.1, 22.55], [2.54, 4.55, 23.2], [-0.12, 1.66, 23.3], [4.2, 3.68, 23.51], [3.03, 0.81, 23.7], [0.73, 2.34, 38.54], [3.29, 2.34, 38.54], [4.56, 0.95, 36.7], [4.56, 3.73, 36.7], [3.29, 2.34, 34.87], [0.73, 2.34, 34.87], [4.56, 3.73, 33.03], [4.56, 0.95, 33.03], [0.73, 2.34, 31.2], [3.29, 2.34, 31.2], [4.57, 0.95, 29.36], [4.55, 3.73, 29.36], [3.29, 2.35, 27.51], [0.75, 2.36, 27.55], [4.52, 3.66, 25.47], [4.63, 0.93, 25.87], [3.29, 5.12, 38.54], [0.73, 5.12, 38.54], [2.01, 3.73, 36.7], [2.01, 0.95, 36.7], [0.73, 5.12, 34.87], [3.29, 5.12, 34.87], [2.01, 0.95, 33.03], [2.01, 3.73, 33.03], [3.29, 5.12, 31.2], [0.73, 5.12, 31.2], [2.01, 3.73, 29.38], [2.02, 0.95, 29.36], [0.74, 5.11, 27.57], [3.29, 5.12, 27.53], [2.03, 0.97, 25.43], [1.96, 3.78, 25.81]], "largest_force_eV_per_A": 0.066}, "run_times": ["structure search with the learned potential PET-MAD and D3 (82 atoms): 246 s on 16 vCPUs (AMD EPYC).", "r²SCAN+rVV10 potentials and edges of a bulk crystal in our DFT code (10 atoms): 14 s on 16 vCPUs (AMD EPYC).", "HSE06 band edges of a bulk crystal in our DFT code (10 atoms): 20 s on 16 vCPUs (AMD EPYC).", "r²SCAN+rVV10 relaxation of a slab in our DFT code, 3 runs (82 atoms): 4,000 to 4,422 s each on 16 vCPUs (AMD EPYC).", "r²SCAN+rVV10 single point of a slab in our DFT code, 3 runs (32 to 82 atoms): 200 to 4,136 s each on 16 vCPUs (AMD EPYC, Intel Xeon).", "r²SCAN+rVV10 relaxation of a slab in our DFT code, 3 runs (32 to 82 atoms): 110 to 2,132 s each on 16 vCPUs (AMD EPYC).", "r²SCAN+rVV10 single point of a slab in our DFT code, 2 runs (50 to 82 atoms): 64 to 459 s each on 16 vCPUs (AMD EPYC).", "r²SCAN+rVV10 relaxation of a slab in our DFT code (32 atoms): 217 s on 16 vCPUs (AMD EPYC)."]}